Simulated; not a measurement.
{"material": "amorphous Sb₁₆Si₁₀S₆₆.₆Te₇.₄", "family": "chalcogenide glasses", "design": {"Ge": 0, "As": 0, "Sb": 16, "Si": 10, "Ga": 0, "chalcogens": {"S": 90, "Te": 10}}, "nominal_atomic_percent": {"Sb": 16, "Si": 10, "S": 66.6, "Te": 7.4}, "method": "One small cell of this glass. Two learned potentials were used, both NEPs fitted to r²SCAN-D3. The second is the first, fitted further with 1,739 structures of Sb with S, Se or Te. The second quenched this cell from the melt, at the density of its own larger glasses. The first's quench, which is also among the runs, only gave the glass's own record its density. r²SCAN-D3 in the DFT code relaxed the atoms without spin, with the volume held, and HSE06 was run on the result. A gap lies between a cell's highest filled and lowest empty levels at Γ. The gap without tail states leaves about four orbitals per hundred atoms out of each band. The formation energy is from the elements' crystals, with no correction. The quench is many orders of magnitude faster than any real melt's, and the glass has no hydrogen or pores, so a deposited film may be denser or lighter. This composition may crystallise or unmix when it is really melted. The potentials' structures are approximate, which can leave the gaps a little too narrow, and the second's haven't been compared with measurements. No glass with Sb and without Ge was compared with measurements.", "check_against_measurements": "None of these values has been checked against measurements.", "atoms_in_the_cell": {"S": 52, "Sb": 12, "Si": 8, "Te": 6}, "shows_crystalline_order": false, "formation_energy_ev_per_atom": -0.259, "r2scan_gap_ev": null, "r2scan_gap_without_tail_states_ev": 1.977, "hse06_gap_ev": null, "hse06_gap_without_tail_states_ev": 2.582, "relaxation": {"converged": true, "largest_force_left_ev_per_angstrom": 0.03}, "structure_from_the_learned_potential": {"cubic_cell_side_angstrom": 13.083, "positions_angstrom": {"S": [[10.721, 3.422, 1.555], [6.264, 6.031, 0.371], [0.996, 10.482, 2.094], [4.44, 6.11, 5.051], [9.063, 11.41, 1.198], [5.348, 4.87, 6.418], [5.27, 7.997, 5.257], [7.361, 5.147, 6.124], [6.854, 5.41, 9.739], [4.429, 9.315, 12.306], [1.635, 11.765, 11.961], [11.351, 12.131, 9.737], [10.953, 8.939, 11.011], [9.926, 8.034, 1.457], [4.42, 8.159, 8.665], [1.196, 9.975, 9.02], [12.68, 1.489, 3.871], [9.513, 5.34, 11.98], [9.669, 7.117, 4.918], [4.956, 0.081, 12.003], [0.926, 4.467, 3.272], [9.822, 1.808, 11.829], [11.76, 8.713, 7.177], [12.1, 12.916, 0.89], [1.079, 0.462, 7.946], [6.09, 7.286, 1.987], [8.014, 2.463, 11.005], [0.492, 11.157, 5.697], [2.368, 2.048, 11.258], [6.428, 13.018, 5.575], [10.565, 1.05, 7.045], [4.669, 10.617, 2.569], [10.401, 10.449, 4.438], [4.687, 0.955, 8.534], [0.207, 7.542, 12.527], [6.341, 10.016, 12.466], [12.65, 3.815, 11.773], [1.236, 6.487, 0.867], [12.738, 7.883, 3.853], [7.794, 12.366, 8.897], [2.729, 2.173, 5.229], [9.87, 4.15, 8.662], [4.014, 10.863, 6.798], [8.185, 0.096, 4.52], [9.233, 9.412, 10.119], [1.686, 5.702, 9.529], [2.546, 5.178, 13.075], [10.087, 6.186, 8.305], [2.514, 0.546, 1.392], [5.798, 4.127, 0.99], [1.927, 7.988, 6.187], [0.115, 3.76, 6.601]], "Sb": [[2.128, 2.655, 7.559], [3.932, 8.512, 1.563], [4.761, 2.167, 10.698], [0.032, 2.705, 1.779], [8.647, 9.59, 2.874], [3.625, 10.466, 9.222], [12.078, 1.247, 8.988], [7.007, 1.222, 7.651], [10.985, 6.423, 2.953], [7.748, 6.865, 7.907], [12.591, 6.048, 10.655], [9.933, 11.868, 7.769]], "Si": [[11.203, 8.598, 5.138], [8.577, 4.388, 10.332], [10.68, 3.642, 12.542], [0.667, 9.554, 6.983], [1.016, 12.208, 0.87], [3.849, 8.74, 6.673], [0.812, 2.961, 4.774], [2.902, 0.342, 12.377]], "Te": [[11.082, 10.778, 0.09], [2.565, 10.951, 3.935], [7.638, 1.056, 2.342], [7.578, 8.172, 11.495], [3.436, 6.222, 11.041], [7.023, 3.639, 3.072]]}}, "structure_relaxed_by_dft": {"cubic_cell_side_angstrom": 13.083, "positions_angstrom": {"S": [[10.331, 3.059, 1.824], [5.604, 5.231, 0.387], [1.746, 10.169, 1.805], [4.685, 5.699, 5.063], [9.234, 11.605, 1.189], [5.373, 4.814, 6.795], [5.383, 7.656, 5.12], [7.419, 4.748, 6.656], [6.719, 5.733, 10.048], [4.648, 8.809, 12.038], [1.926, 11.742, 11.741], [11.687, 12.482, 9.745], [11.259, 9.588, 11.933], [9.216, 8.399, 1.699], [4.418, 7.978, 8.558], [1.339, 10.054, 8.725], [12.738, 1.291, 4.048], [9.201, 5.345, 12.513], [9.197, 7.916, 5.3], [5.145, 0.313, 11.908], [0.67, 4.318, 3.025], [9.739, 2.005, 11.52], [11.987, 8.883, 7.008], [12.38, 12.51, 0.83], [1.137, 0.72, 7.789], [6.656, 6.737, 1.259], [7.771, 2.598, 11.137], [0.903, 11.154, 5.341], [2.443, 2.063, 11.035], [6.965, 12.5, 5.706], [10.424, 0.938, 6.9], [5.851, 10.465, 1.986], [10.754, 10.822, 4.274], [4.747, 0.916, 8.216], [0.552, 7.625, 12.537], [6.17, 10.06, 11.556], [12.411, 3.948, 12.306], [1.703, 6.504, 0.746], [12.146, 7.592, 3.722], [7.865, 12.529, 9.172], [2.824, 2.493, 5.098], [9.903, 4.449, 9.157], [4.352, 10.594, 6.589], [7.99, 0.119, 4.05], [9.687, 10.396, 10.955], [0.983, 5.466, 9.522], [2.3, 4.843, 12.764], [9.951, 6.45, 8.644], [2.566, 0.555, 1.224], [4.651, 4.166, 1.906], [2.051, 7.829, 5.97], [0.093, 3.912, 6.465]], "Sb": [[2.17, 2.908, 7.419], [4.759, 8.395, 1.475], [4.799, 2.196, 10.327], [12.773, 2.382, 1.857], [8.249, 10.314, 3.126], [3.764, 10.356, 9.009], [12.092, 1.563, 8.655], [7.218, 1.122, 7.544], [9.923, 6.642, 3.31], [7.607, 6.89, 7.968], [12.265, 6.12, 11.089], [10.026, 11.872, 8.068]], "Si": [[11.11, 8.917, 5.054], [8.377, 4.595, 10.679], [10.387, 3.596, 12.875], [0.939, 9.5, 6.71], [1.348, 11.959, 0.706], [3.995, 8.504, 6.528], [0.785, 2.988, 4.672], [3.056, 0.407, 12.216]], "Te": [[11.238, 10.329, 1.319], [2.791, 10.961, 3.878], [6.535, 0.826, 2.242], [8.043, 8.599, 10.855], [3.069, 5.803, 10.692], [6.486, 3.405, 3.252]]}}, "notes_on_the_results": {"why_null": "Values of r2scan_gap_ev and hse06_gap_ev that aren't known to be sound are left out."}, "run_times": ["the first learned potential's quench at 0.5 K/ps in LAMMPS, 4 melts to a run, 4 runs (399 to 401 atoms): 6,005 to 6,737 s each on 4 vCPUs (AMD EPYC).", "the second learned potential's quench at 0.5 K/ps in LAMMPS, 16 melts to a run: 4,728 s on 16 vCPUs (Intel Xeon).", "the second learned potential's quench of small cells in LAMMPS, 6 cells to a run: 139 s on 8 vCPUs (AMD EPYC).", "r²SCAN-D3 relaxation of the atoms in the DFT code, 6 cells to a run: 246 s on 16 vCPUs (AMD EPYC).", "HSE06 single point, 6 cells to a run: 165 s on 16 vCPUs (Intel Xeon).", "r²SCAN-D3 single point, 6 cells to a run: 88 s on 16 vCPUs (Intel Xeon)."]}